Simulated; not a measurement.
{"series": "Ru clusters on Si(100)-(2×1), with one H on each dimer atom", "what_changes": "the number of atoms", "about": "These values are gathered from the members' own records, and the series may have further members that aren't given here. A pair of members is compared in the methods that have both. The methods disagree on it if two put it in opposite orders, each by more than any stated margin, and it's otherwise too close to tell if one is within that margin. Signs are counted likewise. A percentage is null where the mean size is within the margin. Agreement between methods doesn't show that they're right.", "quantities": [{"quantity": "energy per atom over the bulk metal, in eV", "methods_and_checks": ["Slab DFT in our DFT code, on the lowest flat and heaped clusters that a search with learned potentials and DFT found. Each semilocal method relaxed those, and any hybrid's or VASP's values are single points. A positive binding is a gain. One that breaks or much stretches a bond of the slab counts as reacted, and is used only where no other was found, or where most clusters react. A cluster is heaped if an atom sits on top of others, or stands over 1.2 Å above one and clearly further from the slab, so an upright one counts. Any other is called flat, and can be tilted, puckered or even three-dimensional. Either may be a saddle. This method missed our own marks against measurements. In r²SCAN+rVV10, dimers' binding on metals had a median error of 47% (0.09 eV; always guessing the measured median gives 34%), too strong in 6 of 14, with the right sign in 10 of 11 changes over 0.1 eV. Lone atoms' binding, nearly all on metals, had a median error of 26% (0.53 eV; always guessing the measured median gives 15%), too strong in 21 of 26, with the right sign in 48 of 62 changes over 0.1 eV. Whether the flat cluster of six is the lower gave the observed wetting in 50 of 59 pairs, and wrongly said 'wets' in 9 and 'does not wet' in 0, while guessing that metals alone are wetted gets 50. No nitride, silica or passivated face was among these. The search can miss a form's lowest cluster, and the slab, its mesh or a sheet's cell can be too small. A search of twice the effort from another seed, on 25 random pairs whose surface mostly stays intact, ended over 0.1 eV lower for 8 of 129 structures and as much higher for 1 (by at most 1.2 eV, or 11% of that one's binding against free atoms). It found 6 forms that the first hadn't, and missed 3. With a denser mesh (and a metal one layer thicker) or a wider sheet, the binding per atom of 12 clusters of four against free atoms moved by at most 0.09 eV (2%). Heaped less flat moved by at most 0.11 eV (10% of its mean size), but for one case whose new search missed the lowest heap, by 2.0 eV."], "members": [{"member": "2 atoms", "note": "The cluster that the energies use lies wholly beneath the slab's top layer, so they say nothing of how the metal binds to this surface or wets it. The surface reacts, and a lower structure may well have been missed.", "r²SCAN+rVV10": 1.43, "PBEsol": 1.05, "rev-vdW-DF2": 1.53}, {"member": "3 atoms", "note": "The cluster that the energies use lies wholly beneath the slab's top layer, so they say nothing of how the metal binds to this surface or wets it. The surface reacts, and a lower structure may well have been missed.", "r²SCAN+rVV10": 1.27, "PBEsol": 0.92, "rev-vdW-DF2": 1.34}], "agreement": {"margin": 0.04, "all methods": {"on_each_member's_sign": {"agree": 2, "disagree": 0}, "on_each_pair's_order": {"agree": 1, "disagree": 0}}, "PBEsol against r²SCAN+rVV10": {"on_each_member's_sign": {"agree": 2, "disagree": 0}, "on_each_pair's_order": {"agree": 1, "disagree": 0}, "mean_difference": -0.365, "mean_absolute_difference_as_percent_of_the_mean_size": 27.0, "mean_absolute_difference_in_changes_between_members_as_percent_of_their_mean_size": 18.7}, "rev-vdW-DF2 against r²SCAN+rVV10": {"on_each_member's_sign": {"agree": 2, "disagree": 0}, "on_each_pair's_order": {"agree": 1, "disagree": 0}, "mean_difference": 0.085, "mean_absolute_difference_as_percent_of_the_mean_size": 6.3, "mean_absolute_difference_in_changes_between_members_as_percent_of_their_mean_size": 18.8}}}]}